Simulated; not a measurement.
{"formula": "TlIrCl6", "space_group": "C2", "property": "effective masses", "method": {"name": "r²SCAN+rVV10 without spin–orbit coupling or phonons, as the bare bands' conductivity masses, averaged over each edge's carriers at 300 K", "program": "The DFT code and BoltzTraP2 26.3.1", "known_error": "In our tests against HSE06 with spin–orbit coupling, r²SCAN's mean masses were 8% off for the electrons of 12 semiconductors and 13% off for the holes of nine, which were mostly too light."}, "notes": ["The layers lie in the ab plane.", "A carrier's mass is the harmonic mean over directions.", "The distance to the next band is the least at one k-point, among the states within 0.1 eV of the edge.", "Spin–orbit coupling on its heavy atoms can change the masses markedly.", "Coordinates of k are in the reciprocal axes of the conventional cell.", "The remaining notes are on the crystal's structure and ground state.", "In our tests on compounds of Rh, Ir, Pd, Pt or Au with oxygen or a halogen, the gap in r²SCAN+rVV10 was typically 30 to 50% narrower than HSE06's, which may itself be too wide."], "structure": {"cell": {"a": 6.459, "b": 11.122, "c": 6.029, "beta": 110.56}, "sites": [["Tl", "2a", 0, 0, 0], ["Ir", "2a", 0, 0.3335, 0], ["Cl", "4c", 0.2213, 0.3318, 0.767], ["Cl", "4c", 0.2246, 0.1854, 0.2419], ["Cl", "4c", 0.224, 0.4826, 0.2399]], "relaxed_in": "r²SCAN+rVV10", "starting_structure": "a guess, made by putting other elements into another crystal's structure, and relaxing or resizing it with learned potentials"}, "values": {"electron_mass_mₑ": 1.6, "electron_masses_by_direction_mₑ": {"at 16° from [101]": 1.0, "at 12° from [10−1]": 1.6, "along b": 3.9}, "electron_mass_within_layers_mₑ": 2.1, "electron_density_of_states_mass_mₑ": 1.6, "effective_density_of_conduction_states_at_300_K_per_cm3": 5.1e+19, "conduction_bottom_at": "Γ", "distance_to_the_next_conduction_band_eV": 1.19, "hole_mass_mₑ": 1.9, "hole_masses_by_direction_mₑ": {"at 4° from a": 0.95, "at 4° from the normal to the ab plane": 1.9, "along b": 21}, "hole_mass_within_layers_mₑ": 1.8, "hole_density_of_states_mass_mₑ": 4.6, "effective_density_of_valence_states_at_300_K_per_cm3": 2.5e+20, "valence_top_at": "zone-boundary point k = (0.5, 0.5, −0.5)", "distance_to_the_next_valence_band_eV": 0.17}, "ground_state": {"method": "r²SCAN+rVV10", "program": "dft", "energy_above_hull_meV_per_atom": 0, "magnetic_order": "none"}, "run_times": {"this_property": ["r²SCAN+rVV10 single point with band energies, 5 runs (8 atoms, 48 k-points): from 9 s (bands at 84 k-points) to 17 s (bands at 320 k-points) on 16 vCPUs (Intel Xeon), summing to 65 s.", "r²SCAN+rVV10 single point with band energies (8 atoms, 48 k-points, bands at 1 k-point): 7 s on 4 vCPUs (Intel Xeon).", "BoltzTraP2, band interpolation and Boltzmann transport (8 atoms, 3 bands, 597 irreducible k-points): 8 s on 4 vCPUs (AMD EPYC).", "Together these used 18 vCPU-minutes."]}}